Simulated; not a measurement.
{"series": "Adsorption of Hf(NMe2)4 on hydroxylated (0001) faces of semiconductors", "what_changes": "the compound", "about": "These values are gathered from the members' own records, and the series may have further members that aren't given here. A pair of members is compared in the methods that have both. The methods disagree on it if two put it in opposite orders, each by more than any stated margin, and it's otherwise too close to tell if one is within that margin. Signs are counted likewise. A percentage is null where the mean size is within the margin. Agreement between methods doesn't show that they're right.", "quantities": [{"quantity": "adsorption energy, in eV", "methods_and_checks": ["Plane-wave PAW DFT, with one adsorbate in a periodic slab's cell. A learned potential proposed the poses, r²SCAN+rVV10 relaxed the best, and the other functionals took its lowest structure, which they relaxed again on metals and left as it was elsewhere, so another form may be lower in them. Each value is for the lowest structure found in which the adsorbate stays whole, counted from the clean slab and the free adsorbate, and is negative for binding. A member that reacted in every start, or in effect in its lowest structure, is missing. Reactions weren't searched for and no barrier was calculated, so a member with no remark on a lower product may be only metastable too. Members can also differ in their cell, as each one's coverage shows, and unlike surfaces in their slab's thickness and in how fully they're ended."], "members": [{"member": "4H-SiC(0001), with one OH on each top Si atom", "note": "1.0 per nm²; Hf partly bonded to the surface's O at 2.88 Å, hydrogen-bonded; without the slab its periodic images attract it by 0.08 eV in r²SCAN+rVV10; the search also met a lower product of a reaction, at -1.67 eV in r²SCAN+rVV10; its class is unchecked against measurements", "r²SCAN+rVV10": -0.9, "rev-vdW-DF2": -0.69, "RPBE-D3": -0.69, "HSE06-D3": -0.85, "ωB97M-V": -0.93}, {"member": "AlN(0001), with OH on three in four of the top Al atoms and H₂O on the rest", "note": "1.0 per nm²; Hf bonded to the surface's O at 2.41 Å, hydrogen-bonded; counted from a metastable form of the clean slab; the search also met a lower product of a reaction, at -2.19 eV in r²SCAN+rVV10; its class is unchecked against measurements", "r²SCAN+rVV10": -1.24, "rev-vdW-DF2": -0.95, "RPBE-D3": -0.96, "HSE06-D3": -1.17, "ωB97M-V": -1.18}, {"member": "GaN(0001), with OH on three in four of the top Ga atoms and H₂O on the rest", "note": "1.0 per nm²; Hf bonded to the surface's O at 2.40 Å, hydrogen-bonded; counted from a metastable form of the clean slab; the search also met a lower product of a reaction, at -3.49 eV in r²SCAN+rVV10; its class is unchecked against measurements", "r²SCAN+rVV10": -1.17, "rev-vdW-DF2": -0.86, "RPBE-D3": -0.9, "HSE06-D3": -1.09, "ωB97M-V": -1.08}, {"member": "hydroxylated wurtzite ZnO(0001), with 5.6 bridging OH per nm²", "note": "0.9 per nm²; Hf bonded to the surface's O at 2.21 Å, with 6 Zn–O bonds of the slab opened; its class is unchecked against measurements", "r²SCAN+rVV10": -3.36, "rev-vdW-DF2": -2.68, "RPBE-D3": -3.31, "HSE06-D3": -3.3, "ωB97M-V": -3.51}], "agreement": {"margin": 0.05, "all methods": {"on_each_member's_sign": {"agree": 4, "disagree": 0}, "on_each_pair's_order": {"agree": 6, "disagree": 0}}, "rev-vdW-DF2 against r²SCAN+rVV10": {"on_each_member's_sign": {"agree": 4, "disagree": 0}, "on_each_pair's_order": {"agree": 6, "disagree": 0}, "mean_difference": 0.372, "mean_absolute_difference_as_percent_of_the_mean_size": 22.3, "mean_absolute_difference_in_changes_between_members_as_percent_of_their_mean_size": 19.2}, "RPBE-D3 against r²SCAN+rVV10": {"on_each_member's_sign": {"agree": 4, "disagree": 0}, "on_each_pair's_order": {"agree": 6, "disagree": 0}, "mean_difference": 0.202, "mean_absolute_difference_as_percent_of_the_mean_size": 12.1, "mean_absolute_difference_in_changes_between_members_as_percent_of_their_mean_size": 10.1}, "HSE06-D3 against r²SCAN+rVV10": {"on_each_member's_sign": {"agree": 4, "disagree": 0}, "on_each_pair's_order": {"agree": 6, "disagree": 0}, "mean_difference": 0.065, "mean_absolute_difference_as_percent_of_the_mean_size": 3.9, "mean_absolute_difference_in_changes_between_members_as_percent_of_their_mean_size": 1.3}, "ωB97M-V against r²SCAN+rVV10": {"on_each_member's_sign": {"agree": 4, "disagree": 0}, "on_each_pair's_order": {"agree": 6, "disagree": 0}, "mean_difference": -0.0075, "mean_absolute_difference_as_percent_of_the_mean_size": 4.9, "mean_absolute_difference_in_changes_between_members_as_percent_of_their_mean_size": 10.9}}}]}